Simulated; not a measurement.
{"series": "Core-level shifts of Al in rutile GeO₂", "what_changes": "its site, its partner and the charge", "about": "These values are gathered from the members' own records, and the series may have further members that aren't given here. A pair of members is compared in the methods that have both. The methods disagree on it if two put it in opposite orders, each by more than any stated margin, and it's otherwise too close to tell if one is within that margin. Signs are counted likewise. A percentage is null where the mean size is within the margin. Agreement between methods doesn't show that they're right.", "quantities": [{"quantity": "its Al 2p shift, against the line of Al_Ge(-1) in the same crystal, in eV", "methods_and_checks": ["Each is a ΔSCF shift in VASP, with a whole core hole, on r²SCAN's structure in a cell of 144 sites, and is positive for a higher binding energy. A small v is a vacancy. This method missed its lab check: r²SCAN's shifts of hosts' atoms were a mean 56% off those measured for the same bonds at surfaces, at interfaces and in films, mostly too large at charged defects and too small at neutral ones, and its shifts of guests were 89% off. That of Si–H in silicon had the wrong sign, and no metal's line was checked. In our tests on a few gas molecules, the frozen core of this PAW file for Al put two Al 2p shifts a mean 0.15 eV (12%) off all-electron ΔSCF's in PySCF."], "members": [{"member": "Al_Ge–As_Ge(0)", "note": "The Al has 6 O at 1.87 to 1.91 Å.", "r²SCAN": 0.49, "HSE06": 0.49, "PBEsol": 0.47}, {"member": "Al_Ge–F_O(0)", "note": "The Al has 5 O at 1.82 to 1.90 Å and 1 F at 1.94 Å.", "r²SCAN": 0.74, "HSE06": 0.75, "PBEsol": 0.71}, {"member": "Al_Ge–H_i(0)", "note": "The Al has 6 O at 1.82 to 1.99 Å.", "r²SCAN": 0.59, "HSE06": 0.6, "PBEsol": 0.56}, {"member": "Al_Ge–Sb_Ge(0)", "note": "The Al has 6 O at 1.85 to 1.92 Å.", "r²SCAN": 0.39, "HSE06": 0.4, "PBEsol": 0.38}, {"member": "Al_Ge–Si_Ge(-1)", "note": "The Al has 6 O at 1.89 to 1.91 Å.", "r²SCAN": 0.09, "HSE06": 0.1, "PBEsol": 0.09}, {"member": "Al_Ge–v_O(+1)", "note": "The Al has 5 O at 1.76 to 1.88 Å.", "r²SCAN": 1.01, "HSE06": 1.06, "PBEsol": 1.0}, {"member": "Al_Ge–v_O(-1)", "note": "The Al has 5 O at 1.78 to 1.86 Å.", "r²SCAN": 0.24, "HSE06": 0.26, "PBEsol": 0.24}], "agreement": {"margin": 0.1, "all methods": {"on_each_member's_sign": {"agree": 6, "disagree": 0, "too_close_to_tell": 1}, "on_each_pair's_order": {"agree": 19, "disagree": 0, "too_close_to_tell": 2}}, "HSE06 against r²SCAN": {"on_each_member's_sign": {"agree": 6, "disagree": 0, "too_close_to_tell": 1}, "on_each_pair's_order": {"agree": 19, "disagree": 0, "too_close_to_tell": 2}, "mean_difference": 0.0157, "mean_absolute_difference_as_percent_of_the_mean_size": 3.1, "mean_absolute_difference_in_changes_between_members_as_percent_of_their_mean_size": 4.3}, "PBEsol against r²SCAN": {"on_each_member's_sign": {"agree": 6, "disagree": 0, "too_close_to_tell": 1}, "on_each_pair's_order": {"agree": 19, "disagree": 0, "too_close_to_tell": 2}, "mean_difference": -0.0143, "mean_absolute_difference_as_percent_of_the_mean_size": 2.8, "mean_absolute_difference_in_changes_between_members_as_percent_of_their_mean_size": 4.0}}}]}